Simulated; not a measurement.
{"formula": "YMn6In6", "space_group": "Imm2", "property": "Bader charges", "method": {"name": "r²SCAN, with Bader's analysis of the density", "program": "our DFT code", "known_error": "In our tests on over 100 crystals, our DFT code's and VASP's mean charges of an element differed by 0.01 e in the median, and by about 0.3 e at most, in perchlorates, where our DFT code's match a calculation with all the electrons."}, "notes": ["Sites are numbered by element in the order of the structure's list, and are given only where an element's atoms differ by 0.05 e or more.", "A Bader charge is not an oxidation state: in a salt it's usually smaller, and in an alloy it also counts how the atoms share the space.", "Our own script averages the atoms' charges, and gives any maximum of the density on a bond between two like atoms of a non-metal or metalloid to those atoms.", "Electrons between the atoms, as in an electride, count as an atom's unless the density has a maximum there.", "The remaining notes are on the crystal's structure and ground state.", "A non-collinear magnetic order, of which none was calculated, may be lower.", "r²SCAN can give a metal moments that are too large, or that the real one lacks, and can choose the wrong order.", "r²SCAN's large moments on Mn made several metals' volumes over 5% too large in our tests."], "values": {"mean_charges_e": {"Y": 1.59, "Mn": 0.14, "In": -0.41}, "charges_of_unlike_sites_e": {"In1": -0.37, "In2": -0.56, "In3": -0.3}, "mean_basin_volumes_Å3": {"Y": 17.2, "Mn": 15.7, "In": 23.8}}, "structure": {"cell": {"a": 9.403, "b": 9.652, "c": 5.614}, "sites": [["Y", "2a", 0, 0, 0], ["Mn", "4c", 0.2434, 0, 0.4925], ["Mn", "8e", 0.2491, 0.2539, 0.7575], ["In", "4c", 0.3389, 0, 0.9835], ["In", "4d", 0, 0.1708, 0.5056], ["In", "4d", 0, 0.343, 0.0146]], "relaxed_in": "r²SCAN", "starting_structure": "a guess, made by putting other elements into a known structure and scaling its cell"}, "ground_state": {"method": "r²SCAN", "program": "our DFT code", "energy_above_hull_meV_per_atom": 13, "magnetic_order": "antiferromagnetic"}, "notes_on_the_results": {"notes": ["The remaining notes are on the crystal's structure and ground state.", "The crystal's relaxation began in space group Immm with 13 atoms in the primitive cell, and didn't keep that symmetry.", "Against the structure on which the magnetic orders were first compared, the lowest one's relaxation shifts atoms by up to 0.12 Å."]}, "run_times": {"this_property": ["Our DFT code, r²SCAN single point with Bader charges (26 atoms, 180 k-points, spin-polarised): 4.0 min on 16 vCPUs (AMD EPYC)."]}}